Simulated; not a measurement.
{"reaction": "MoF6 + H2O2 → Mo(OOH)F5 + HF", "what": "Protolysis in the gas: the OOH of H2O2 takes the place of F on Mo, and that leaves with its H.", "about": "One reaction of two uncharged molecules in the gas. The first is a precursor for atomic layer or chemical vapour deposition, a fragment of one or the product of its earlier exchanges, and the other a co-reactant, etchant, by-product or radical that it may meet. Such reactions run where doses overlap, and are only analogues of those on a surface. The reaction was listed by rule, so the same pair may react faster in another way, and its molecules may never have been made. Each is taken as a monomer, though some, such as BH3 and many of Al's, dimerise. Formulas show which atoms are joined, and no multiple bonds.", "method": {"program": "PySCF 2.15.1, in Gaussian basis sets with density fitting. Elements beyond Kr have scalar-relativistic core potentials, and lighter ones no relativity.", "search": "The learned potential OrbMol-v2 searched each molecule's shapes, conformers and spins. It sought the path from random guesses with the bonds half made, and by drawing the free molecules together, and followed each saddle down on both sides. Isomers of one complex are taken to interconvert freely.", "structures": "The lowest few forms of each molecule and the lowest path's saddles were relaxed in ωB97X-D3(BJ), in def2-TZVP with def2-SVP on C and H. So were that path's intermediates, and the reactants' complex and the deepest one where the potential binds them by over 34 kJ/mol, in one whole spin. That functional also gave the harmonic vibrations (by finite differences), the dipoles, the Mayer bond orders and the Hirshfeld charges, whose free atoms are spherical, spin-restricted Hartree–Fock ones.", "energies": "Single points on those structures in def2-TZVPD, with no counterpoise correction. ωB97M-V is the main method, and each molecule has the spin that is lowest in it. Open shells are unrestricted, and so is a singlet saddle, pair's complex or molecule with a partly filled d shell, where ωB97X-D3(BJ) finds that lower. Those states were tested for stability only in that functional, from which the others start. The d⁰ molecules of Cr, Ru and Os were tested too, unless a doubt says otherwise, but are taken as open shells only where all four functionals prefer that by 8 kJ/mol or more, since exact exchange favours it. Other singlet molecules are restricted and untested. r²SCAN has no exact exchange, and usually puts barriers too low. Spin–orbit coupling is left out, but for the levels of free O, OH and halogen atoms, which are from separate first-order PBE0 runs in our DFT code.", "CCSD(T)": "On restricted Hartree–Fock orbitals with a frozen core, in def2-TZVPP, plus MP2's change on going to def2-QZVPP. It isn't extrapolated to a complete basis. Transition metals' outer s and p shells, and the d shells of Ga to Br and In to I, are correlated in these valence bases with no counterpoise correction, which overbinds their saddles and complexes (by up to 26 kJ/mol, or 39%, in a few tests in MP2).", "thermal_terms": "Ideal gases at 1 bar, of rigid rotors with unscaled harmonic vibrations, each in one conformer. The entropy of modes under about 100 cm⁻¹ is damped by Grimme's formula. All the methods share these terms.", "rates": "Transition-state theory from the free reactants over each saddle, with Eckart's tunnelling. That is in series with their meeting, as hard spheres 5 Å across, and with the products' parting, by detailed balance with such a meeting (or for a single product, with its falling apart at kT/h). They're forward rates, in the limit of high pressure, with any complex in a steady state. An error of 10 kJ/mol changes one eightfold at 300 °C. The shared entropies' error can be tenfold too, and isn't in the spread."}, "known_errors": ["Against measurements on small molecules, ωB97M-V missed three of our five marks. Its reaction enthalpies are off by 7 kJ/mol on average (8%) in 27 cases with no transition metal, which passed, and by 20 (24%) in 14 with one, which missed. Its 16 rates of abstraction are off threefold on average, which passed. Its 12 other rates are off twentyfold, and their changes between like cases by 106%, which missed. The worst are its only two of transition metals: Ti(NMe2)4 with NH3 is ten million times too slow, for no known reason, and Fe(CO)4 with H2, which changes spin, 20,000 times too fast. Its 20 activation energies are off by 7 kJ/mol (42%), which missed. In that order CCSD(T), which lacks that Ti case, is off by 6%, 16%, elevenfold, eightfold and 21%. Four more cases have no calculated rate. Nearly all the rates are of silanes and germanes, and none is of Mo, W, Ru, Rh or Ir, nor of an exchange between centres, a silylation, an addition to an oxo or a transfer of O.", "In 47 random cases with a rate, most of them small, a separate search from other random starts gave one over ten times higher in 1 (2%), by 300,000 times, and over ten times lower in 2.", "DFT refines only the potential's lowest saddle for a stage, unless that fails. "], "molecules": {"MoF6": {"spin": "singlet", "reacting_bonds": ["Mo–F 1.82 Å, order 0.97"], "charges_e": ["Mo +1.15"], "dipole_D": 0.0, "symmetry_number": 24}, "H2O2": {"spin": "singlet", "reacting_bonds": ["H–O 0.97 Å, order 0.98"], "dipole_D": 1.85, "symmetry_number": 2}, "Mo(OOH)F5": {"search": "This form is from a further search, which started from a like molecule's form. It's 8 kJ/mol under the first search's in ωB97M-V, from which the path was sought.", "spin": "singlet", "reacting_bonds": ["Mo–O 1.92 Å, order 0.91; summed over that group's 2 donor atoms, 1.39"], "charges_e": ["Mo +1.06"], "dipole_D": 3.41, "symmetry_number": 1}, "HF": {"spin": "singlet", "reacting_bonds": ["H–F 0.93 Å, order 0.97"], "dipole_D": 1.9, "symmetry_number": 1}}, "reaction_enthalpy_at_298_K_kJ_mol": {"ωB97M-V": -0.8, "PW6B95-D3(BJ)": -5.8, "PBE0-D3(BJ)": -2.2, "r²SCAN-D4": -6.7, "CCSD(T)": -16.2, "range": "15.4 kJ/mol, of values near zero", "signs": "too near zero to tell"}, "of_which_zero_point_kJ_mol": -2.0, "reaction_entropy_at_298_K_J_mol_K": -13.8, "ωB97M-V_reaction_free_energy_at_1_bar_kJ_mol": {"100 °C": 4.3, "200 °C": 5.5, "300 °C": 6.6, "400 °C": 7.5}, "paths": [{"whole_spin": "singlet", "tries": 208, "path": "The lowest found. A lower one may exist.", "stages": [{"saddle_between": "the reactants' complex and the products' complex, by descents in DFT", "imaginary_mode_cm-1": "402i", "enthalpy_over_the_free_reactants_at_298_K_kJ_mol": {"ωB97M-V": 52.5, "PW6B95-D3(BJ)": 49.0, "PBE0-D3(BJ)": 48.6, "r²SCAN-D4": 30.2, "CCSD(T)": 50.7, "range": "22.3 kJ/mol, 48% of their mean size", "signs": "agree"}, "of_which_zero_point_kJ_mol": 0.4, "entropy_at_298_K_J_mol_K": -163.8, "parting": ["Mo–F 2.20 Å, order 0.48", "H–O 1.28 Å, order 0.37"], "forming": ["Mo–O 2.11 Å, order 0.69; summed over that group's 2 donor atoms, 0.78", "H–F 1.09 Å, order 0.58"], "charge_on_the_first_reactants_atoms_e": -0.06, "structure_Å": "Mo 0.00 0.00 0.00; F -1.70 -0.37 -0.54; F 0.24 -1.78 0.20; F 0.05 0.39 -1.80; F 0.54 1.72 0.16; F -0.89 0.31 1.56; F 1.53 -0.14 1.57; O 2.00 -0.35 -0.58; H 2.15 -0.25 0.69; O 2.63 0.70 -1.25; H 2.34 0.55 -2.17"}], "lowest_complexes_found": [{"what": "the products' complex", "enthalpy_over_the_free_reactants_at_298_K_kJ_mol": {"ωB97M-V": -39.4, "PW6B95-D3(BJ)": -41.9, "PBE0-D3(BJ)": -41.6, "r²SCAN-D4": -49.4, "range": "10.0 kJ/mol, 23% of their mean size", "signs": "agree"}, "entropy_at_298_K_J_mol_K": -145.4, "parting": ["Mo–F 3.67 Å, order 0.02", "H–O 3.08 Å, order 0.00"], "forming": ["Mo–O 1.91 Å, order 0.97; summed over that group's 2 donor atoms, 1.49", "H–F 0.95 Å, order 0.91"], "charge_on_the_first_reactants_atoms_e": -0.16}]}], "rates": {"°C": [100, 200, 300, 400], "log10_rate_constant_cm3_per_molecule_and_s": {"ωB97M-V": [-22.3, -20.5, -19.3, -18.5], "PW6B95-D3(BJ)": [-21.8, -20.1, -19.0, -18.2], "PBE0-D3(BJ)": [-21.7, -20.1, -19.0, -18.2], "r²SCAN-D4": [-19.1, -18.1, -17.3, -16.8], "CCSD(T)": [-22.0, -20.3, -19.2, -18.3], "range": [3.2, 2.4, 2.0, 1.7]}, "ωB97M-V_log10_chance_per_collision": [-12.9, -11.2, -10.0, -9.2], "ωB97M-V_limited_at_300_°C_by": "a saddle", "ωB97M-V_tunnelling_factor_at_the_highest_saddle": [1.1, 1.1, 1.0, 1.0]}, "run_times": ["search over shapes, conformers and spins, with the learned potential OrbMol-v2, 4 runs (2 to 9 atoms): 12 to 33 s each on 4 vCPUs (AMD EPYC).", "ωB97X-D3(BJ) relaxations and vibrations, and single points in four functionals, in PySCF, 3 runs (7 to 9 atoms): 222 to 879 s each on 8 vCPUs (AMD EPYC, Intel Xeon).", "ωB97X-D3(BJ) relaxations and vibrations, and single points in four functionals, in PySCF, 2 runs (2 to 4 atoms): 10 to 23 s each on 4 vCPUs (AMD EPYC).", "search for a reaction's path, with the learned potential OrbMol-v2, 2 runs (11 atoms): 259 to 412 s each on 16 vCPUs (AMD EPYC).", "ωB97X-D3(BJ) saddle search and vibrations, and single points in four functionals, in PySCF (11 atoms): 1,073 s on 16 vCPUs (AMD EPYC).", "ωB97X-D3(BJ) relaxation of a complex, its vibrations, and single points in four functionals, in PySCF (11 atoms): 607 s on 16 vCPUs (AMD EPYC).", "CCSD(T) in a triple-zeta basis, and MP2 in that and a quadruple-zeta one, in PySCF (11 atoms): 2,457 s on 32 vCPUs (AMD EPYC).", "CCSD(T) in a triple-zeta basis, and MP2 in that and a quadruple-zeta one, in PySCF, 2 runs (7 to 9 atoms): 585 to 1,407 s each on 16 vCPUs (AMD EPYC, Intel Xeon).", "CCSD(T) in a triple-zeta basis, and MP2 in that and a quadruple-zeta one, in PySCF, 2 runs (2 to 4 atoms): 4 to 10 s each on 4 vCPUs (AMD EPYC)."]}